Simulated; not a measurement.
{"series": "Ordered monolayers: R–COOH → RCOO* + ½ H₂; bare Mo(110); 4.77 molecules per nm²", "what_changes": "the tail", "about": "These values are gathered from the members' own records, and the series may have further members that aren't given here. A pair of members is compared in the methods that have both. The methods disagree on it if two put it in opposite orders, each by more than any stated margin, and it's otherwise too close to tell if one is within that margin. Signs are counted likewise. A percentage is null where the mean size is within the margin. Agreement between methods doesn't show that they're right.", "quantities": [{"quantity": "the energy of the equation, per molecule, in eV", "methods_and_checks": ["Plane-wave PAW DFT in VASP 6.6.1, at 0 K with no vibrations. rev-vdW-DF2 relaxed the structures, and r²SCAN+rVV10, optB88-vdW and BEEF-vdW are single points on those. These calculations missed our marks against measured monolayers, as their changes of work function are off by 69 to 87%, mostly too negative, and their energies are unchecked. A second, harder search of 55 random layers found a packing over 0.1 eV lower for 3 of them, by up to 0.3 eV (16%). It moved their changes of work function, which depend strongly on the packing, by about 0.14 eV (12%) on average, and by up to 1.6 eV."], "members": [{"member": "R = ethyl", "note": "A carboxylate has bent over, and binds through its carbon too, with two single C–O bonds. Its dipole is unlike the upright form's.", "rev-vdW-DF2": -2.39, "r²SCAN+rVV10": -2.53, "optB88-vdW": -2.47, "BEEF-vdW": -1.76}, {"member": "R = butyl", "note": "A carboxylate has bent over, and binds through its carbon too, with two single C–O bonds. Its dipole is unlike the upright form's.", "rev-vdW-DF2": -2.55, "r²SCAN+rVV10": -2.7, "optB88-vdW": -2.71, "BEEF-vdW": -1.88}, {"member": "R = phenyl", "note": "A carboxylate has bent over, and binds through its carbon too, with two single C–O bonds. Its dipole is unlike the upright form's.", "rev-vdW-DF2": -2.52, "r²SCAN+rVV10": -2.68, "optB88-vdW": -2.72, "BEEF-vdW": -1.98}, {"member": "R = benzyl", "note": "A carboxylate has bent over, and binds through its carbon too, with two single C–O bonds. Its dipole is unlike the upright form's.", "rev-vdW-DF2": -2.67, "r²SCAN+rVV10": -2.85, "optB88-vdW": -2.85, "BEEF-vdW": -1.95}, {"member": "R = octyl", "note": "A carboxylate has bent over, and binds through its carbon too, with two single C–O bonds. Its dipole is unlike the upright form's.", "rev-vdW-DF2": -2.9, "r²SCAN+rVV10": -3.06, "optB88-vdW": -3.2, "BEEF-vdW": -2.15}, {"member": "R = 11-aminoundecyl", "note": "A carboxylate has bent over, and binds through its carbon too, with two single C–O bonds. Its dipole is unlike the upright form's.", "rev-vdW-DF2": -3.27, "r²SCAN+rVV10": -3.45, "optB88-vdW": -3.7, "BEEF-vdW": -2.46}, {"member": "R = 11-hydroxyundecyl", "note": "A carboxylate has bent over, and binds through its carbon too, with two single C–O bonds. Its dipole is unlike the upright form's.", "rev-vdW-DF2": -3.26, "r²SCAN+rVV10": -3.44, "optB88-vdW": -3.68, "BEEF-vdW": -2.45}, {"member": "R = undec-10-enyl", "note": "A carboxylate has bent over, and binds through its carbon too, with two single C–O bonds. Its dipole is unlike the upright form's.", "rev-vdW-DF2": -3.13, "r²SCAN+rVV10": -3.3, "optB88-vdW": -3.52, "BEEF-vdW": -2.34}, {"member": "R = undecyl", "note": "A carboxylate has bent over, and binds through its carbon too, with two single C–O bonds. Its dipole is unlike the upright form's.", "rev-vdW-DF2": -3.16, "r²SCAN+rVV10": -3.32, "optB88-vdW": -3.56, "BEEF-vdW": -2.38}, {"member": "R = 12,12,12-trifluorododecyl", "note": "A carboxylate has bent over, and binds through its carbon too, with two single C–O bonds. Its dipole is unlike the upright form's.", "rev-vdW-DF2": -3.26, "r²SCAN+rVV10": -3.48, "optB88-vdW": -3.74, "BEEF-vdW": -2.43}, {"member": "R = biphenyl-4-yl", "rev-vdW-DF2": -2.79, "r²SCAN+rVV10": -2.97, "optB88-vdW": -3.17, "BEEF-vdW": -2.28}, {"member": "R = dodecyl", "note": "A carboxylate has bent over, and binds through its carbon too, with two single C–O bonds. Its dipole is unlike the upright form's.", "rev-vdW-DF2": -3.24, "r²SCAN+rVV10": -3.42, "optB88-vdW": -3.68, "BEEF-vdW": -2.42}, {"member": "R = octadecyl", "note": "A carboxylate has bent over, and binds through its carbon too, with two single C–O bonds. Its dipole is unlike the upright form's.", "rev-vdW-DF2": -3.77, "r²SCAN+rVV10": -3.94, "optB88-vdW": -4.42, "BEEF-vdW": -2.85}], "agreement": {"margin": 0.1, "all methods": {"on_each_member's_sign": {"agree": 13, "disagree": 0}, "on_each_pair's_order": {"agree": 59, "disagree": 1, "too_close_to_tell": 18}}, "r²SCAN+rVV10 against rev-vdW-DF2": {"on_each_member's_sign": {"agree": 13, "disagree": 0}, "on_each_pair's_order": {"agree": 66, "disagree": 0, "too_close_to_tell": 12}, "mean_difference": -0.172, "mean_absolute_difference_as_percent_of_the_mean_size": 5.7, "mean_absolute_difference_in_changes_between_members_as_percent_of_their_mean_size": 4.6}, "optB88-vdW against rev-vdW-DF2": {"on_each_member's_sign": {"agree": 13, "disagree": 0}, "on_each_pair's_order": {"agree": 66, "disagree": 0, "too_close_to_tell": 12}, "mean_difference": -0.347, "mean_absolute_difference_as_percent_of_the_mean_size": 11.6, "mean_absolute_difference_in_changes_between_members_as_percent_of_their_mean_size": 39.4}, "BEEF-vdW against rev-vdW-DF2": {"on_each_member's_sign": {"agree": 13, "disagree": 0}, "on_each_pair's_order": {"agree": 59, "disagree": 1, "too_close_to_tell": 18}, "mean_difference": 0.737, "mean_absolute_difference_as_percent_of_the_mean_size": 24.6, "mean_absolute_difference_in_changes_between_members_as_percent_of_their_mean_size": 29.8}}}, {"quantity": "the change of work function, in eV", "methods_and_checks": ["Plane-wave PAW DFT in VASP 6.6.1, at 0 K with no vibrations. rev-vdW-DF2 relaxed the structures, and r²SCAN+rVV10, optB88-vdW and BEEF-vdW are single points on those. These calculations missed our marks against measured monolayers, as their changes of work function are off by 69 to 87%, mostly too negative, and their energies are unchecked. A second, harder search of 55 random layers found a packing over 0.1 eV lower for 3 of them, by up to 0.3 eV (16%). It moved their changes of work function, which depend strongly on the packing, by about 0.14 eV (12%) on average, and by up to 1.6 eV."], "members": [{"member": "R = ethyl", "note": "A carboxylate has bent over, and binds through its carbon too, with two single C–O bonds. Its dipole is unlike the upright form's.", "rev-vdW-DF2": -0.94, "r²SCAN+rVV10": -0.97, "optB88-vdW": -0.86, "BEEF-vdW": -0.75}, {"member": "R = butyl", "note": "A carboxylate has bent over, and binds through its carbon too, with two single C–O bonds. Its dipole is unlike the upright form's.", "rev-vdW-DF2": -0.91, "r²SCAN+rVV10": -0.94, "optB88-vdW": -0.84, "BEEF-vdW": -0.73}, {"member": "R = phenyl", "note": "A carboxylate has bent over, and binds through its carbon too, with two single C–O bonds. Its dipole is unlike the upright form's.", "rev-vdW-DF2": -1.39, "r²SCAN+rVV10": -1.46, "optB88-vdW": -1.34, "BEEF-vdW": -1.24}, {"member": "R = benzyl", "note": "A carboxylate has bent over, and binds through its carbon too, with two single C–O bonds. Its dipole is unlike the upright form's.", "rev-vdW-DF2": -0.71, "r²SCAN+rVV10": -0.73, "optB88-vdW": -0.65, "BEEF-vdW": -0.53}, {"member": "R = octyl", "note": "A carboxylate has bent over, and binds through its carbon too, with two single C–O bonds. Its dipole is unlike the upright form's.", "rev-vdW-DF2": -0.91, "r²SCAN+rVV10": -0.94, "optB88-vdW": -0.84, "BEEF-vdW": -0.73}, {"member": "R = 11-aminoundecyl", "note": "A carboxylate has bent over, and binds through its carbon too, with two single C–O bonds. Its dipole is unlike the upright form's.", "rev-vdW-DF2": -1.68, "r²SCAN+rVV10": -1.73, "optB88-vdW": -1.61, "BEEF-vdW": -1.47}, {"member": "R = 11-hydroxyundecyl", "note": "A carboxylate has bent over, and binds through its carbon too, with two single C–O bonds. Its dipole is unlike the upright form's.", "rev-vdW-DF2": -0.31, "r²SCAN+rVV10": -0.35, "optB88-vdW": -0.23, "BEEF-vdW": -0.11}, {"member": "R = undec-10-enyl", "note": "A carboxylate has bent over, and binds through its carbon too, with two single C–O bonds. Its dipole is unlike the upright form's.", "rev-vdW-DF2": -0.54, "r²SCAN+rVV10": -0.56, "optB88-vdW": -0.47, "BEEF-vdW": -0.35}, {"member": "R = undecyl", "note": "A carboxylate has bent over, and binds through its carbon too, with two single C–O bonds. Its dipole is unlike the upright form's.", "rev-vdW-DF2": -0.82, "r²SCAN+rVV10": -0.85, "optB88-vdW": -0.75, "BEEF-vdW": -0.63}, {"member": "R = 12,12,12-trifluorododecyl", "note": "A carboxylate has bent over, and binds through its carbon too, with two single C–O bonds. Its dipole is unlike the upright form's.", "rev-vdW-DF2": 0.53, "r²SCAN+rVV10": 0.51, "optB88-vdW": 0.61, "BEEF-vdW": 0.73}, {"member": "R = biphenyl-4-yl", "rev-vdW-DF2": -1.93, "r²SCAN+rVV10": -2.08, "optB88-vdW": -1.89, "BEEF-vdW": -1.8}, {"member": "R = dodecyl", "note": "A carboxylate has bent over, and binds through its carbon too, with two single C–O bonds. Its dipole is unlike the upright form's.", "rev-vdW-DF2": -0.91, "r²SCAN+rVV10": -0.94, "optB88-vdW": -0.83, "BEEF-vdW": -0.72}, {"member": "R = octadecyl", "note": "A carboxylate has bent over, and binds through its carbon too, with two single C–O bonds. Its dipole is unlike the upright form's.", "rev-vdW-DF2": -0.9, "r²SCAN+rVV10": -0.93, "optB88-vdW": -0.82, "BEEF-vdW": -0.72}], "agreement": {"margin": 0.3, "all methods": {"on_each_member's_sign": {"agree": 12, "disagree": 0, "too_close_to_tell": 1}, "on_each_pair's_order": {"agree": 52, "disagree": 0, "too_close_to_tell": 26}}, "r²SCAN+rVV10 against rev-vdW-DF2": {"on_each_member's_sign": {"agree": 13, "disagree": 0}, "on_each_pair's_order": {"agree": 52, "disagree": 0, "too_close_to_tell": 26}, "mean_difference": -0.0423, "mean_absolute_difference_as_percent_of_the_mean_size": 4.4, "mean_absolute_difference_in_changes_between_members_as_percent_of_their_mean_size": 4.6}, "optB88-vdW against rev-vdW-DF2": {"on_each_member's_sign": {"agree": 12, "disagree": 0, "too_close_to_tell": 1}, "on_each_pair's_order": {"agree": 52, "disagree": 0, "too_close_to_tell": 26}, "mean_difference": 0.0692, "mean_absolute_difference_as_percent_of_the_mean_size": 7.2, "mean_absolute_difference_in_changes_between_members_as_percent_of_their_mean_size": 2.0}, "BEEF-vdW against rev-vdW-DF2": {"on_each_member's_sign": {"agree": 12, "disagree": 0, "too_close_to_tell": 1}, "on_each_pair's_order": {"agree": 52, "disagree": 0, "too_close_to_tell": 26}, "mean_difference": 0.182, "mean_absolute_difference_as_percent_of_the_mean_size": 19.0, "mean_absolute_difference_in_changes_between_members_as_percent_of_their_mean_size": 3.4}}}]}